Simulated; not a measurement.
{"material": "Fm-3m AgBr(111) on R-3m TlBiS₂(0001)", "family": "junctions of semiconductors and insulators", "design": {"substrate": "TlBiS2", "film": "AgBr", "fit": 1}, "method": "One abrupt interface between two stoichiometric slabs in vacuum, at 0 K, with the film strained to the substrate. Indices are on the axes of each space group's standard setting. Each crystal was relaxed beforehand in r²SCAN+rVV10 in VASP. The learned potential PET-MAD ranked its faces and endings, and with D3 chose the arrangement, and but for magnetic metals and some other magnets set the film's thinning and inner displacements and each slab's far face, which DFT holds as they are. r²SCAN+rVV10 in our DFT code (PAW, 480 eV, dipole correction) relaxed up to 6 Å on each side of the interface, and the same atoms of each slab alone, for up to three pairs of endings. The values are those of the pair with the highest work of separation less the cost of its two cuts, which is the potential's less what the bare slabs gain in DFT. Band edges are those of the unstrained bulk crystals in HSE06, plus any spin–orbit shift, lined up by the atoms' potentials in each slab's middle, and followed to the interface along any field there. The spin–orbit shifts of TlBiS₂ are HSE06's own, on that build. They're how far the whole zone's edges move, against the mean potential, when the coupling is turned on. The spin–orbit shifts of AgBr are from r²SCAN in VASP.", "check_against_measurements": {"summary": "The valence offsets were compared with published measurements on 103 pairs, whatever face was measured, and the conduction offsets on 40, many of them derived from measured gaps. They were 0.91 and 0.93 eV off (root mean square). Half of the valence offsets were within 0.38 eV, but 19 missed by over 1 eV, and the worst by 3.9 eV. Sorted afterwards, those with a face that is said to be made neutral by a partly filled plane, or with a warning of a field, did no better than predicting no change, and those with a gap of over 6 eV were about 1.2 eV off. The work and the dipole are unchecked. About a fifth of the library was added after this comparison: most of its magnets, ordered alloys and semimetals, every crystal of over 24 atoms, and those with Pr, Nd or a noble gas.", "properties": {"valence offset": {"bar": "missed, with a mean error in a change of 0.92 eV, against a bar of 0.35 and 1.76 for predicting no change", "least_change_taken_as_resolved": "0.95 eV"}, "conduction offset": {"bar": "missed, with a mean error in a change of 0.70 eV, against a bar of 0.35 and 1.42 for predicting no change", "least_change_taken_as_resolved": "0.95 eV"}}}, "known_limit": "Our DFT code often warns that a k-mesh, which is shifted off Γ, lacks the crystal's symmetry. For 107 bulk crystals with that warning, the HSE06 gaps were within 0.1 eV of VASP's. Its effect on the slabs is untested.", "warnings": ["Nothing tests how far the two crystals would react in time, or whether this interface could be grown. Other faces, endings or oxygen contents can give very different values."], "caution": "Some of these results are doubtful; see the notes after them.", "substrate": {"formula": "TlBiS2", "space_group": "R-3m", "lattice_lengths_A": [4.101, 4.101, 22.053], "face": "(0001)", "cells_in_the_ending": 2, "outer_planes_before_relaxing": "Tl, S₂ at 2.1 Å", "on_the_relaxed_bare_face": "each element's outermost atom lies at a depth of 0.0 Å for Tl, 1.8 Å for S and 3.3 Å for Bi", "hse06_gap_eV": 0.23, "r2scan_rvv10_gap_without_spin_orbit_coupling_eV": 0.58, "spin_orbit_coupling_included": true, "bare_ionisation_energy_eV": 4.29, "bare_electron_affinity_eV": 4.06}, "film": {"formula": "AgBr", "space_group": "Fm-3m", "lattice_lengths_A": [5.74, 5.74, 5.74], "face": "(111)", "cells_in_the_ending": 2, "outer_planes_before_relaxing": "Ag, Br₂ at 1.7 Å", "on_the_relaxed_bare_face": "each element's outermost atom lies at a depth of 0.0 Å for Br and 0.3 Å for Ag", "note": "The lattice lengths are the unstrained crystal's, and the bare levels the strained film's.", "hse06_gap_eV": 1.94, "r2scan_rvv10_gap_without_spin_orbit_coupling_eV": 1.24, "spin_orbit_coupling_included": true, "bare_ionisation_energy_eV": 6.77, "bare_electron_affinity_eV": 4.83}, "fit": "2 cells of AgBr(111) on 2 of TlBiS₂(0001), with [1-10] along [11-20], in 29.1 Å² and 52 atoms; the film is strained by +1.0% and +1.0% in the plane and −1.8% along its normal", "values": {"valence_offset_eV": -0.64, "conduction_offset_eV": 1.07, "work_of_separation_J_per_m2": 0.67, "shortest_distance_across_A": 2.76, "interface_dipole_eV": 1.85, "alignment": "straddling (type I), with the lower conduction edge in TlBiS₂ and the higher valence edge in TlBiS₂"}, "standard_errors": {}, "definitions": {"valence_offset_eV": "The film's valence edge less the substrate's.", "conduction_offset_eV": "The film's conduction edge less the substrate's.", "work_of_separation_J_per_m2": "The energy to part the interface into two relaxed slabs, with the film still strained.", "shortest_distance_across_A": "The shortest distance between an atom of the substrate and one of the film.", "interface_dipole_eV": "How far joining raises the film's levels against the substrate's, from where a common vacuum level puts them."}, "search": ["the learned potential PET-MAD, with D3's dispersion, relaxed 32 placings of 2 pairs of endings, and has a work of separation of 0.66 J/m² for this one", "TlBiS₂(0001) is made neutral by a partly filled outer plane, and ends, before relaxing and in 2 cells of its face, in Tl, S₂ at 2.1 Å", "AgBr(111) is made neutral by a partly filled outer plane, and ends, before relaxing and in 2 cells of its face, in Ag, Br₂ at 1.7 Å"], "other_endings": ["in the same DFT with AgBr ending in Br, Ag₂ at 1.7 Å, which ranks 0.27 J/m² behind: valence offset −1.54 eV, conduction offset +0.17 eV, dipole +0.88 eV and work of separation 0.50 J/m², with a bare ionisation energy of 6.70 eV for AgBr and Ag–Tl nearest across (its joined cell's furthest atom, of Br, moved 0.31 Å)"], "bonding": "shortest distance across 2.76 Å (Ag–S, the film's atom first); contacts within 1.17 times their covalent radii and 0.7 Å of both atoms' shortest: Ag–S 10.3 per nm² at 2.76–2.85 Å", "structure": {"cell_A": [[-2.05, 3.551, 0.0], [-6.151, -3.551, 0.0], [0.0, 0.0, 57.6]], "symbols": "Tl S S Bi Bi S S Tl Tl S S Bi Bi S S Tl Tl S S Bi Bi S S Tl Ag Br Br Ag Ag Br Br Ag Ag Br Br Ag Ag Br Br Ag Ag Br Br Ag Ag Br Br Ag Ag Br Br Ag", "substrate_atoms": 24, "positions_from_the_learned_potential_A": [[-4.15, -0.03, 7.12], [-6.1, -1.15, 9.02], [-2.12, -1.22, 8.96], [-2.06, 1.18, 10.56], [-4.12, -2.37, 10.55], [-4.04, 0.04, 12.14], [-0.07, -0.03, 12.11], [-4.1, 2.37, 14.24], [-6.15, -1.18, 14.24], [-6.15, 1.18, 16.34], [-2.05, 1.18, 16.34], [-8.2, -0.0, 17.91], [-4.1, -0.0, 17.91], [-4.1, 2.37, 19.48], [-6.15, -1.18, 19.48], [-2.05, 1.18, 21.59], [-6.15, 1.18, 21.59], [-4.01, 0.04, 23.78], [-2.13, 3.49, 23.72], [-6.18, -1.21, 25.29], [-4.08, 2.37, 25.31], [-1.92, 1.25, 26.95], [-6.28, 1.1, 26.83], [-4.09, -0.01, 28.7], [-2.17, 1.11, 50.26], [-6.11, -1.17, 50.12], [-4.6, 2.07, 50.48], [-4.11, -0.02, 48.46], [-8.12, 0.03, 48.62], [-2.02, 1.18, 46.87], [-6.12, 1.18, 46.78], [-6.13, -1.19, 45.19], [-4.08, 2.36, 45.19], [-4.08, -0.01, 43.57], [-8.18, -0.01, 43.57], [-2.03, 1.18, 41.94], [-6.13, 1.18, 41.94], [-6.13, -1.19, 40.31], [-4.08, 2.36, 40.31], [-4.08, -0.01, 38.69], [-8.18, -0.01, 38.69], [-2.03, 1.18, 37.06], [-6.13, 1.18, 37.06], [-6.13, -1.19, 35.43], [-4.08, 2.36, 35.43], [-4.13, -0.04, 33.78], [-8.13, 0.02, 33.84], [-2.03, 1.17, 32.3], [-6.16, 1.15, 31.98], [-6.32, -1.31, 30.45], [-3.97, 2.42, 30.69], [-2.09, 3.52, 28.45]], "relaxed_positions_A": [[-4.15, -0.03, 7.12], [-6.1, -1.15, 9.02], [-2.12, -1.22, 8.96], [-2.06, 1.18, 10.56], [-4.12, -2.37, 10.55], [-4.04, 0.04, 12.14], [-0.07, -0.03, 12.11], [-4.1, 2.37, 14.24], [-6.15, -1.18, 14.24], [-6.15, 1.18, 16.34], [-2.05, 1.18, 16.34], [-8.2, 0.0, 17.91], [-4.1, 0.0, 17.91], [-4.1, 2.37, 19.48], [-6.15, -1.18, 19.48], [-2.05, 1.18, 21.59], [-6.15, 1.18, 21.59], [-4.01, 0.05, 23.75], [-2.11, 3.51, 23.66], [-6.17, -1.2, 25.26], [-4.07, 2.38, 25.28], [-1.91, 1.26, 26.92], [-6.26, 1.11, 26.79], [-4.08, -0.0, 28.71], [-2.18, 1.1, 50.26], [-6.12, -1.18, 50.12], [-4.61, 2.07, 50.47], [-4.12, -0.03, 48.45], [-8.13, 0.03, 48.61], [-2.03, 1.17, 46.87], [-6.13, 1.18, 46.77], [-6.14, -1.2, 45.18], [-4.09, 2.35, 45.18], [-4.09, -0.01, 43.56], [-8.19, -0.01, 43.56], [-2.04, 1.17, 41.93], [-6.14, 1.17, 41.93], [-6.14, -1.2, 40.3], [-4.09, 2.35, 40.3], [-4.09, -0.01, 38.68], [-8.19, -0.01, 38.68], [-2.04, 1.17, 37.05], [-6.14, 1.17, 37.05], [-6.14, -1.2, 35.42], [-4.09, 2.35, 35.42], [-4.14, -0.04, 33.76], [-8.14, 0.01, 33.81], [-2.03, 1.18, 32.31], [-6.18, 1.15, 32.03], [-6.33, -1.31, 30.4], [-3.99, 2.41, 30.68], [-2.08, 3.52, 28.5]], "largest_force_eV_per_A": 0.064}, "notes_on_the_results": {"warnings": ["TlBiS₂'s bare levels, and so the dipole, are those of its partly filled plane, and may be far from a real surface's. So may the line-up, where the crystals hardly bond.", "Spin–orbit coupling may close or invert TlBiS₂'s gap, so its edges may be out by a few tenths of an eV.", "AgBr's bare levels, and so the dipole, are those of its partly filled plane, and may be far from a real surface's. So may the line-up, where the crystals hardly bond.", "Alone, the slab of AgBr has rearranged, moving an atom of Ag by 1.6 Å. Its bare levels are that slab's, and the work is measured against it.", "The comparison with measurements had no search of the whole zone, and took every spin–orbit shift from r²SCAN, so it doesn't test how the edges of TlBiS₂ are found here."]}, "run_times": ["structure search with the learned potential PET-MAD and D3 (52 atoms): 131 s on 16 vCPUs (AMD EPYC).", "r²SCAN+rVV10 potentials and edges of a bulk crystal in our DFT code, 2 runs (2 to 4 atoms): 5 to 7 s each on 16 vCPUs (AMD EPYC, Intel Xeon).", "HSE06 band edges of a bulk crystal in our DFT code, 2 runs (2 to 4 atoms): 5 to 9 s each on 16 vCPUs (AMD EPYC, Intel Xeon).", "r²SCAN+rVV10 relaxation of a slab in our DFT code, 5 runs (24 to 52 atoms): 14 to 86 s each on 16 vCPUs (AMD EPYC, Intel Xeon).", "r²SCAN+rVV10 single point of a slab in our DFT code, 5 runs (24 to 52 atoms): 17 to 76 s each on 16 vCPUs (AMD EPYC, Intel Xeon).", "HSE06 band edges of TlBiS₂, at listed points and over the zone, in our DFT code (4 atoms): 13 s on 16 vCPUs (AMD EPYC).", "HSE06 band edges of TlBiS₂ over the zone, without and with spin–orbit coupling, each started from r²SCAN, in our DFT code (4 atoms): 46 s on 16 vCPUs (Intel Xeon).", "HSE06 band edges of AgBr, at listed points and over the zone, in our DFT code (2 atoms): 10 s on 16 vCPUs (AMD EPYC)."]}